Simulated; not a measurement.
{"material": "Fm-3m SrS(100) on P2₁/c GeS₂(001)", "family": "junctions of semiconductors and insulators", "design": {"substrate": "GeS2", "film": "SrS", "fit": 1}, "method": "One abrupt interface between two stoichiometric slabs in vacuum, at 0 K, with the film strained to the substrate. Indices are on the axes of each space group's standard setting. Each crystal was relaxed beforehand in r²SCAN+rVV10 in VASP. The learned potential PET-MAD ranked its faces and endings, and with D3 chose the arrangement, and but for magnetic metals and some other magnets set the film's thinning and inner displacements and each slab's far face, which DFT holds as they are. r²SCAN+rVV10 in our DFT code (PAW, 480 eV, dipole correction) relaxed up to 6 Å on each side of the interface, and the same atoms of each slab alone, for up to three pairs of endings. The values are those of the pair with the highest work of separation less the cost of its two cuts, which is the potential's less what the bare slabs gain in DFT. Band edges are those of the unstrained bulk crystals in HSE06, plus any spin–orbit shift from r²SCAN in VASP, lined up by the atoms' potentials in each slab's middle, and followed to the interface along any field there.", "check_against_measurements": {"summary": "The valence offsets were compared with published measurements on 103 pairs, whatever face was measured, and the conduction offsets on 40, many of them derived from measured gaps. They were 0.91 and 0.93 eV off (root mean square). Half of the valence offsets were within 0.38 eV, but 19 missed by over 1 eV, and the worst by 3.9 eV. Sorted afterwards, those with a face that is said to be made neutral by a partly filled plane, or with a warning of a field, did no better than predicting no change, and those with a gap of over 6 eV were about 1.2 eV off. The work and the dipole are unchecked. About a fifth of the library was added after this comparison: most of its magnets, ordered alloys and semimetals, every crystal of over 24 atoms, and those with Pr, Nd or a noble gas.", "properties": {"valence offset": {"bar": "missed, with a mean error in a change of 0.92 eV, against a bar of 0.35 and 1.76 for predicting no change", "least_change_taken_as_resolved": "0.95 eV"}, "conduction offset": {"bar": "missed, with a mean error in a change of 0.70 eV, against a bar of 0.35 and 1.42 for predicting no change", "least_change_taken_as_resolved": "0.95 eV"}}}, "known_limit": "Our DFT code often warns that a k-mesh, which is shifted off Γ, lacks the crystal's symmetry. For 107 bulk crystals with that warning, the HSE06 gaps were within 0.1 eV of VASP's. Its effect on the slabs is untested.", "warnings": ["Only those faces of GeS₂ that have small cells were tried, so it may have one of lower energy.", "Nothing tests how far the two crystals would react in time, or whether this interface could be grown. Other faces, endings or oxygen contents can give very different values."], "substrate": {"formula": "GeS2", "space_group": "P2_1/c", "lattice_lengths_A": [6.717, 16.117, 11.461], "face": "(001)", "cells_in_the_ending": 1, "outer_planes_before_relaxing": "S₅, S at 0.5 Å, Ge₄S₂ at 1.3 Å, Ge₄S₂ at 2.2 Å", "on_the_relaxed_bare_face": "each element's outermost atom lies at a depth of 0.0 Å for S and 1.3 Å for Ge", "hse06_gap_eV": 3.46, "r2scan_rvv10_gap_without_spin_orbit_coupling_eV": 2.72, "spin_orbit_coupling_included": true, "bare_ionisation_energy_eV": 7.13, "bare_electron_affinity_eV": 3.67}, "film": {"formula": "SrS", "space_group": "Fm-3m", "lattice_lengths_A": [6.025, 6.025, 6.025], "face": "(100)", "cells_in_the_ending": 1, "outer_planes_before_relaxing": "SrS, SrS at 3.0 Å", "on_the_relaxed_bare_face": "each element's outermost atom lies at a depth of 0.0 Å for S and 0.0 Å for Sr", "note": "The lattice lengths are the unstrained crystal's, and the bare levels the strained film's.", "hse06_gap_eV": 3.42, "r2scan_rvv10_gap_without_spin_orbit_coupling_eV": 2.86, "spin_orbit_coupling_included": true, "bare_ionisation_energy_eV": 5.11, "bare_electron_affinity_eV": 1.69}, "fit": "12 cells of SrS(100) on 2 of GeS₂(001), with [01-2] along [100], in 216.5 Å² and 336 atoms; the film is strained by +4.0% and −4.4% in the plane and +0.3% along its normal", "values": {"valence_offset_eV": 1.8, "conduction_offset_eV": 1.76, "work_of_separation_J_per_m2": 0.26, "shortest_distance_across_A": 3.24, "interface_dipole_eV": -0.21, "alignment": "staggered (type II), with the lower conduction edge in GeS₂ and the higher valence edge in SrS"}, "standard_errors": {}, "definitions": {"valence_offset_eV": "The film's valence edge less the substrate's.", "conduction_offset_eV": "The film's conduction edge less the substrate's.", "work_of_separation_J_per_m2": "The energy to part the interface into two relaxed slabs, with the film still strained.", "shortest_distance_across_A": "The shortest distance between an atom of the substrate and one of the film.", "interface_dipole_eV": "How far joining raises the film's levels against the substrate's, from where a common vacuum level puts them."}, "search": ["the learned potential PET-MAD, with D3's dispersion, relaxed 32 placings, and has a work of separation of 0.41 J/m² for this one", "GeS₂ ends, before relaxing and in one cell of its face, in S₅, S at 0.5 Å, Ge₄S₂ at 1.3 Å, Ge₄S₂ at 2.2 Å", "SrS ends, before relaxing and in one cell of its face, in SrS, SrS at 3.0 Å"], "other_endings": [], "bonding": "shortest distance across 3.24 Å (S–S, the film's atom first); contacts within 1.17 times their covalent radii and 0.7 Å of both atoms' shortest: Sr–S 3.7 per nm² at 3.27–3.50 Å", "structure": {"cell_A": [[-13.433, 0.0, 0.0], [-6.717, -16.117, 0.0], [0.0, 0.0, 51.84]], "symbols": "S S S S S S S Ge S Ge Ge Ge Ge Ge Ge S Ge S S S S S S S S S S S S S S Ge S Ge Ge Ge Ge Ge Ge S Ge S S S S S S S S S S S S S S Ge S Ge Ge Ge Ge Ge Ge S Ge S S S S S S S S S S S S S S Ge S Ge Ge Ge Ge Ge Ge S Ge S S S S S S S S S S S S S S Ge S Ge Ge Ge Ge Ge Ge S Ge S S S S S S S S S S S S S S Ge S Ge Ge Ge Ge Ge Ge S Ge S S S S S S S S S S S S S S Ge S Ge Ge Ge Ge Ge Ge S Ge S S S S S S S S S S S S S S Ge S Ge Ge Ge Ge Ge Ge S Ge S S S S S S S Sr S Sr S Sr S Sr S Sr S Sr S Sr S Sr S Sr S Sr S Sr S Sr S Sr S Sr S Sr S Sr S Sr S Sr S Sr S Sr S Sr S Sr S Sr S Sr S Sr S Sr S Sr S Sr S Sr S Sr S Sr S Sr S Sr S Sr S Sr S Sr S Sr S Sr S Sr S Sr S Sr S Sr S Sr S Sr S Sr S Sr S Sr S Sr S Sr S Sr S Sr S Sr S Sr S Sr S Sr S Sr S Sr S Sr S Sr S Sr S Sr S Sr S Sr S Sr S Sr S Sr S Sr S Sr S Sr S Sr S Sr S Sr S", "substrate_atoms": 192, "positions_from_the_learned_potential_A": [[-9.24, -10.88, 6.63], [-12.62, -10.84, 6.64], [-11.27, -14.36, 6.78], [-7.89, -7.51, 6.91], [-11.94, -1.8, 6.99], [-8.59, -3.97, 7.06], [-8.64, -0.46, 7.9], [-10.84, -0.1, 7.94], [-12.0, -5.27, 7.97], [-10.93, -10.57, 8.03], [-7.48, -5.64, 8.04], [-7.58, -11.22, 8.05], [-11.97, -3.18, 8.72], [-12.09, -13.71, 8.76], [-8.63, -2.52, 8.74], [-7.56, -13.31, 8.81], [-8.71, -8.15, 8.89], [-10.91, -8.53, 8.93], [-10.96, -12.02, 9.7], [-7.63, -9.87, 9.81], [-11.68, -15.56, 9.91], [-8.29, -6.29, 10.03], [-6.94, -2.81, 10.13], [-10.32, -2.82, 10.14], [-9.31, -13.41, 12.42], [-12.71, -13.4, 12.44], [-11.37, -9.88, 12.51], [-7.96, -0.59, 12.7], [-12.01, -6.3, 12.71], [-8.69, -4.13, 12.87], [-8.73, -7.65, 13.6], [-10.93, -8.02, 13.66], [-12.08, -2.86, 13.76], [-11.01, -13.68, 13.83], [-7.55, -2.46, 13.83], [-7.67, -13.01, 13.86], [-12.06, -4.96, 14.48], [-12.17, -10.52, 14.5], [-8.72, -5.62, 14.51], [-7.65, -10.92, 14.58], [-8.79, -16.08, 14.68], [-10.99, -15.71, 14.73], [-11.04, -12.19, 15.46], [-7.71, -14.36, 15.62], [-11.76, -8.65, 15.64], [-8.35, -1.82, 15.82], [-7.02, -5.34, 15.9], [-10.42, -5.35, 15.91], [-9.39, -10.77, 18.15], [-12.79, -10.77, 18.17], [-11.46, -14.3, 18.24], [-8.05, -7.47, 18.43], [-12.1, -1.76, 18.44], [-8.77, -3.93, 18.6], [-8.82, -0.41, 19.33], [-11.02, -0.04, 19.39], [-12.16, -5.2, 19.49], [-11.09, -10.5, 19.56], [-7.64, -5.59, 19.56], [-7.75, -11.16, 19.59], [-12.14, -3.1, 20.21], [-12.26, -13.65, 20.23], [-8.8, -2.44, 20.24], [-7.73, -13.26, 20.31], [-8.88, -8.1, 20.41], [-11.07, -8.47, 20.46], [-11.12, -11.99, 21.19], [-7.8, -9.82, 21.35], [-11.84, -15.53, 21.37], [-8.44, -6.24, 21.55], [-7.1, -2.72, 21.62], [-10.5, -2.71, 21.64], [-9.42, -13.28, 24.13], [-12.75, -13.24, 24.05], [-11.76, -9.76, 23.96], [-8.02, -0.52, 24.13], [-12.24, -6.1, 24.17], [-8.86, -4.04, 24.23], [-9.01, -7.64, 24.95], [-11.22, -7.89, 25.03], [-12.31, -2.72, 25.35], [-11.13, -13.51, 25.52], [-7.65, -2.44, 25.2], [-7.73, -13.0, 25.54], [-12.25, -4.83, 25.99], [-12.46, -10.36, 25.99], [-8.89, -5.59, 25.79], [-7.63, -10.96, 26.44], [-9.01, -16.1, 26.17], [-11.13, -15.5, 26.54], [-11.12, -11.86, 27.02], [-7.7, -14.55, 27.16], [-12.04, -8.45, 27.05], [-8.4, -1.77, 27.25], [-7.18, -5.44, 27.18], [-10.48, -5.17, 27.3], [-15.96, -10.88, 6.63], [-5.91, -10.84, 6.64], [-17.98, -14.36, 6.78], [-14.61, -7.51, 6.91], [-5.22, -1.8, 6.99], [-1.88, -3.97, 7.06], [-1.93, -0.46, 7.9], [-4.12, -0.1, 7.94], [-5.28, -5.27, 7.97], [-17.65, -10.57, 8.03], [-14.2, -5.64, 8.04], [-14.3, -11.22, 8.05], [-5.25, -3.18, 8.72], [-18.81, -13.71, 8.76], [-1.91, -2.52, 8.74], [-14.28, -13.31, 8.81], [-15.43, -8.15, 8.89], [-4.19, -8.53, 8.93], [-17.68, -12.02, 9.7], [-14.34, -9.87, 9.81], [-18.39, -15.56, 9.91], [-15.0, -6.29, 10.03], [-13.65, -2.81, 10.13], [-3.6, -2.82, 10.14], [-16.02, -13.41, 12.42], [-5.99, -13.4, 12.44], [-4.65, -9.88, 12.51], [-1.25, -0.59, 12.7], [-5.3, -6.3, 12.71], [-1.97, -4.13, 12.87], [-15.45, -7.65, 13.6], [-4.22, -8.02, 13.66], [-5.36, -2.86, 13.76], [-17.72, -13.68, 13.83], [-14.27, -2.46, 13.83], [-14.38, -13.01, 13.86], [-5.34, -4.96, 14.48], [-5.45, -10.52, 14.5], [-15.43, -5.62, 14.51], [-14.36, -10.92, 14.58], [-15.51, -16.08, 14.68], [-17.7, -15.71, 14.73], [-17.75, -12.19, 15.46], [-14.43, -14.36, 15.62], [-5.04, -8.65, 15.64], [-1.64, -1.82, 15.82], [-13.73, -5.34, 15.9], [-3.7, -5.35, 15.91], [-16.11, -10.77, 18.15], [-6.08, -10.77, 18.17], [-18.17, -14.3, 18.24], [-14.77, -7.47, 18.43], [-5.38, -1.76, 18.44], [-2.05, -3.93, 18.6], [-2.1, -0.41, 19.33], [-4.3, -0.04, 19.39], [-5.45, -5.2, 19.49], [-4.38, -10.5, 19.56], [-14.35, -5.59, 19.56], [-14.47, -11.16, 19.59], [-5.43, -3.1, 20.21], [-18.97, -13.65, 20.23], [-2.08, -2.44, 20.24], [-14.45, -13.26, 20.31], [-15.59, -8.1, 20.41], [-4.36, -8.47, 20.46], [-17.84, -11.99, 21.19], [-14.51, -9.82, 21.35], [-18.56, -15.53, 21.37], [-15.16, -6.24, 21.55], [-13.82, -2.72, 21.62], [-3.79, -2.71, 21.64], [-16.12, -13.35, 23.89], [-6.13, -13.3, 24.03], [-4.72, -10.02, 24.15], [-1.59, -0.58, 24.15], [-5.4, -6.46, 24.11], [-2.09, -4.23, 24.29], [-15.52, -7.69, 25.17], [-4.28, -8.09, 25.16], [-5.47, -2.9, 25.11], [-17.8, -13.69, 25.3], [-1.09, -2.47, 25.22], [-14.51, -12.95, 25.35], [-5.49, -5.01, 25.78], [-5.44, -10.61, 26.19], [-15.55, -5.64, 26.0], [-14.6, -10.92, 26.26], [-15.61, -16.05, 26.09], [-17.81, -15.74, 26.13], [-17.79, -12.36, 27.1], [-14.54, -14.34, 27.09], [-5.03, -8.67, 27.22], [-2.06, -1.95, 27.18], [-13.9, -5.26, 27.45], [-3.91, -5.37, 27.31], [-15.82, -5.84, 45.16], [-16.94, -8.52, 45.21], [-13.02, -7.18, 42.22], [-15.82, -5.84, 42.2], [-15.82, -5.84, 39.2], [-13.02, -7.18, 39.2], [-13.02, -7.18, 36.18], [-15.82, -5.84, 36.18], [-15.8, -5.84, 33.15], [-13.01, -7.19, 33.17], [-12.99, -7.2, 30.08], [-15.79, -5.85, 30.25], [-4.07, -1.81, 45.16], [-5.19, -4.5, 45.21], [-14.7, -3.16, 42.22], [-4.07, -1.81, 42.2], [-4.07, -1.81, 39.2], [-14.7, -3.15, 39.2], [-14.7, -3.15, 36.18], [-4.07, -1.81, 36.18], [-4.07, -1.8, 33.13], [-14.71, -3.14, 33.18], [-14.7, -3.14, 30.1], [-4.09, -1.79, 30.18], [-7.98, -3.15, 45.16], [-9.1, -5.84, 45.21], [-5.18, -4.5, 42.22], [-7.99, -3.15, 42.2], [-7.99, -3.15, 39.2], [-5.19, -4.49, 39.2], [-5.19, -4.49, 36.18], [-7.99, -3.15, 36.18], [-7.99, -3.15, 33.18], [-5.18, -4.49, 33.21], [-5.19, -4.5, 30.19], [-7.97, -3.18, 30.3], [-11.9, -4.49, 45.16], [-13.02, -7.18, 45.21], [-9.1, -5.84, 42.22], [-11.9, -4.5, 42.2], [-11.9, -4.49, 39.2], [-9.11, -5.84, 39.2], [-9.11, -5.84, 36.18], [-11.9, -4.49, 36.18], [-11.91, -4.49, 33.15], [-9.11, -5.84, 33.21], [-9.08, -5.86, 30.2], [-11.93, -4.48, 30.25], [-12.46, -13.9, 45.16], [-6.86, -0.47, 45.21], [-9.66, -15.24, 42.22], [-12.46, -13.9, 42.2], [-12.46, -13.9, 39.2], [-9.67, -15.24, 39.2], [-9.67, -15.24, 36.18], [-12.46, -13.9, 36.18], [-12.47, -13.9, 33.13], [-9.67, -15.24, 33.17], [-9.68, -15.21, 30.11], [-12.47, -13.91, 30.22], [-16.38, -15.24, 45.16], [-10.78, -1.81, 45.21], [-6.86, -0.47, 42.22], [-16.38, -15.24, 42.2], [-16.38, -15.24, 39.2], [-6.87, -0.46, 39.2], [-6.87, -0.46, 36.18], [-16.38, -15.24, 36.18], [-16.38, -15.24, 33.11], [-6.87, -0.46, 33.18], [-6.87, -0.49, 30.11], [-16.39, -15.26, 30.16], [-13.58, -0.47, 45.16], [-14.7, -3.15, 45.21], [-10.78, -1.81, 42.22], [-13.58, -0.47, 42.2], [-13.58, -0.46, 39.2], [-10.78, -1.81, 39.2], [-10.78, -1.81, 36.18], [-13.58, -0.46, 36.18], [-13.58, -0.46, 33.12], [-10.79, -1.81, 33.18], [-10.76, -1.83, 30.12], [-13.56, -0.46, 30.2], [-14.14, -9.87, 45.16], [-15.26, -12.55, 45.21], [-11.34, -11.21, 42.22], [-14.14, -9.87, 42.2], [-14.14, -9.87, 39.2], [-11.34, -11.21, 39.2], [-11.34, -11.21, 36.18], [-14.14, -9.87, 36.18], [-14.14, -9.87, 33.1], [-11.35, -11.21, 33.19], [-11.33, -11.23, 30.17], [-14.14, -9.87, 30.14], [-18.06, -11.21, 45.16], [-19.18, -13.9, 45.21], [-15.26, -12.56, 42.22], [-18.06, -11.21, 42.2], [-18.06, -11.21, 39.2], [-15.26, -12.55, 39.2], [-15.26, -12.55, 36.18], [-18.06, -11.21, 36.18], [-18.05, -11.22, 33.13], [-15.26, -12.56, 33.15], [-15.25, -12.57, 30.04], [-18.08, -11.19, 30.21], [-8.54, -12.55, 45.16], [-9.66, -15.24, 45.21], [-19.17, -13.9, 42.22], [-8.55, -12.56, 42.2], [-8.55, -12.55, 39.2], [-19.18, -13.9, 39.2], [-19.18, -13.9, 36.18], [-8.55, -12.55, 36.18], [-8.54, -12.56, 33.14], [-19.18, -13.9, 33.16], [-19.19, -13.89, 30.06], [-8.55, -12.53, 30.23], [-6.3, -7.18, 45.16], [-7.42, -9.87, 45.21], [-16.94, -8.53, 42.22], [-6.31, -7.18, 42.2], [-6.31, -7.18, 39.2], [-16.94, -8.52, 39.2], [-16.94, -8.52, 36.18], [-6.31, -7.18, 36.18], [-6.29, -7.19, 33.17], [-16.93, -8.53, 33.19], [-16.94, -8.52, 30.14], [-6.29, -7.18, 30.29], [-10.22, -8.52, 45.16], [-11.34, -11.21, 45.21], [-7.42, -9.87, 42.22], [-10.23, -8.53, 42.2], [-10.23, -8.52, 39.2], [-7.43, -9.87, 39.2], [-7.43, -9.87, 36.18], [-10.23, -8.52, 36.18], [-10.22, -8.53, 33.15], [-7.42, -9.87, 33.2], [-7.43, -9.86, 30.15], [-10.18, -8.54, 30.23]], "relaxed_positions_A": [[-9.24, -10.88, 6.63], [-12.62, -10.84, 6.64], [-11.27, -14.36, 6.78], [-7.89, -7.51, 6.91], [-11.94, -1.8, 6.99], [-8.59, -3.97, 7.06], [-8.64, -0.46, 7.9], [-10.84, -0.1, 7.94], [-12.0, -5.27, 7.97], [-10.93, -10.57, 8.03], [-7.48, -5.64, 8.04], [-7.58, -11.22, 8.05], [-11.97, -3.18, 8.72], [-12.09, -13.71, 8.76], [-8.63, -2.52, 8.74], [-7.56, -13.31, 8.81], [-8.71, -8.15, 8.89], [-10.91, -8.53, 8.93], [-10.96, -12.02, 9.7], [-7.63, -9.87, 9.81], [-11.68, -15.56, 9.91], [-8.29, -6.29, 10.03], [-6.94, -2.81, 10.13], [-10.32, -2.82, 10.14], [-9.31, -13.41, 12.42], [-12.71, -13.4, 12.44], [-11.37, -9.88, 12.51], [-7.96, -0.59, 12.7], [-12.01, -6.3, 12.71], [-8.69, -4.13, 12.87], [-8.73, -7.65, 13.6], [-10.93, -8.02, 13.66], [-12.08, -2.86, 13.76], [-11.01, -13.68, 13.83], [-7.55, -2.46, 13.83], [-7.67, -13.01, 13.86], [-12.06, -4.96, 14.48], [-12.17, -10.52, 14.5], [-8.72, -5.62, 14.51], [-7.65, -10.92, 14.58], [-8.79, -16.08, 14.68], [-10.99, -15.71, 14.73], [-11.04, -12.19, 15.46], [-7.71, -14.36, 15.62], [-11.76, -8.65, 15.64], [-8.35, -1.82, 15.82], [-7.02, -5.34, 15.9], [-10.42, -5.35, 15.91], [-9.39, -10.77, 18.15], [-12.79, -10.77, 18.17], [-11.46, -14.3, 18.24], [-8.05, -7.47, 18.43], [-12.1, -1.76, 18.44], [-8.77, -3.93, 18.6], [-8.82, -0.41, 19.33], [-11.02, -0.04, 19.39], [-12.16, -5.2, 19.49], [-11.09, -10.5, 19.56], [-7.64, -5.59, 19.56], [-7.75, -11.16, 19.59], [-12.14, -3.1, 20.21], [-12.26, -13.65, 20.23], [-8.8, -2.44, 20.24], [-7.73, -13.26, 20.31], [-8.88, -8.1, 20.41], [-11.07, -8.47, 20.46], [-11.12, -11.99, 21.19], [-7.8, -9.82, 21.35], [-11.84, -15.53, 21.37], [-8.44, -6.24, 21.55], [-7.1, -2.72, 21.62], [-10.5, -2.71, 21.64], [-9.41, -13.3, 24.12], [-12.74, -13.27, 24.01], [-11.74, -9.78, 23.96], [-8.0, -0.52, 24.15], [-12.26, -6.11, 24.2], [-8.88, -4.01, 24.23], [-9.02, -7.62, 24.89], [-11.22, -7.9, 25.04], [-12.32, -2.74, 25.33], [-11.13, -13.52, 25.51], [-7.65, -2.44, 25.23], [-7.73, -13.03, 25.53], [-12.27, -4.85, 26.04], [-12.46, -10.37, 25.99], [-8.91, -5.58, 25.78], [-7.62, -10.97, 26.38], [-9.01, -16.11, 26.19], [-11.13, -15.52, 26.51], [-11.16, -11.89, 27.02], [-7.71, -14.56, 27.17], [-12.04, -8.47, 27.05], [-8.41, -1.78, 27.27], [-7.18, -5.47, 27.16], [-10.48, -5.19, 27.31], [-15.96, -10.88, 6.63], [-5.91, -10.84, 6.64], [-17.98, -14.36, 6.78], [-14.61, -7.51, 6.91], [-5.22, -1.8, 6.99], [-1.88, -3.97, 7.06], [-1.93, -0.46, 7.9], [-4.12, -0.1, 7.94], [-5.28, -5.27, 7.97], [-17.65, -10.57, 8.03], [-14.2, -5.64, 8.04], [-14.3, -11.22, 8.05], [-5.25, -3.18, 8.72], [-18.81, -13.71, 8.76], [-1.91, -2.52, 8.74], [-14.28, -13.31, 8.81], [-15.43, -8.15, 8.89], [-4.19, -8.53, 8.93], [-17.68, -12.02, 9.7], [-14.34, -9.87, 9.81], [-18.39, -15.56, 9.91], [-15.0, -6.29, 10.03], [-13.65, -2.81, 10.13], [-3.6, -2.82, 10.14], [-16.02, -13.41, 12.42], [-5.99, -13.4, 12.44], [-4.65, -9.88, 12.51], [-1.25, -0.59, 12.7], [-5.3, -6.3, 12.71], [-1.97, -4.13, 12.87], [-15.45, -7.65, 13.6], [-4.22, -8.02, 13.66], [-5.36, -2.86, 13.76], [-17.72, -13.68, 13.83], [-14.27, -2.46, 13.83], [-14.38, -13.01, 13.86], [-5.34, -4.96, 14.48], [-5.45, -10.52, 14.5], [-15.43, -5.62, 14.51], [-14.36, -10.92, 14.58], [-15.51, -16.08, 14.68], [-17.7, -15.71, 14.73], [-17.75, -12.19, 15.46], [-14.43, -14.36, 15.62], [-5.04, -8.65, 15.64], [-1.64, -1.82, 15.82], [-13.73, -5.34, 15.9], [-3.7, -5.35, 15.91], [-16.11, -10.77, 18.15], [-6.08, -10.77, 18.17], [-18.17, -14.3, 18.24], [-14.77, -7.47, 18.43], [-5.38, -1.76, 18.44], [-2.05, -3.93, 18.6], [-2.1, -0.41, 19.33], [-4.3, -0.04, 19.39], [-5.45, -5.2, 19.49], [-4.38, -10.5, 19.56], [-14.35, -5.59, 19.56], [-14.47, -11.16, 19.59], [-5.43, -3.1, 20.21], [-18.97, -13.65, 20.23], [-2.08, -2.44, 20.24], [-14.45, -13.26, 20.31], [-15.59, -8.1, 20.41], [-4.36, -8.47, 20.46], [-17.84, -11.99, 21.19], [-14.51, -9.82, 21.35], [-18.56, -15.53, 21.37], [-15.16, -6.24, 21.55], [-13.82, -2.72, 21.62], [-3.79, -2.71, 21.64], [-16.12, -13.38, 23.86], [-6.13, -13.32, 24.01], [-4.69, -10.06, 24.19], [-1.58, -0.61, 24.16], [-5.38, -6.49, 24.1], [-2.1, -4.25, 24.33], [-15.52, -7.69, 25.18], [-4.28, -8.12, 25.18], [-5.48, -2.93, 25.08], [-17.8, -13.68, 25.3], [-1.1, -2.49, 25.26], [-14.51, -12.97, 25.32], [-5.48, -5.04, 25.78], [-5.42, -10.63, 26.23], [-15.55, -5.65, 26.06], [-14.61, -10.92, 26.16], [-15.62, -16.05, 26.12], [-17.81, -15.76, 26.07], [-17.79, -12.39, 27.13], [-14.56, -14.32, 27.08], [-5.05, -8.68, 27.23], [-2.09, -1.97, 27.2], [-13.91, -5.26, 27.52], [-3.93, -5.41, 27.34], [-15.81, -5.83, 45.14], [-16.93, -8.52, 45.19], [-13.01, -7.18, 42.2], [-15.82, -5.83, 42.19], [-15.82, -5.83, 39.18], [-13.02, -7.17, 39.18], [-13.02, -7.17, 36.16], [-15.82, -5.83, 36.16], [-15.8, -5.83, 33.15], [-13.02, -7.18, 33.14], [-12.98, -7.21, 30.15], [-15.79, -5.83, 30.17], [-4.06, -1.8, 45.14], [-5.18, -4.49, 45.19], [-14.69, -3.15, 42.2], [-4.06, -1.8, 42.19], [-4.06, -1.8, 39.18], [-14.7, -3.14, 39.18], [-14.7, -3.14, 36.16], [-4.06, -1.8, 36.16], [-4.06, -1.79, 33.14], [-14.7, -3.14, 33.15], [-14.71, -3.11, 30.16], [-4.07, -1.78, 30.13], [-7.98, -3.14, 45.14], [-9.1, -5.83, 45.19], [-5.17, -4.49, 42.2], [-7.98, -3.15, 42.19], [-7.98, -3.14, 39.18], [-5.18, -4.49, 39.18], [-5.18, -4.49, 36.16], [-7.98, -3.14, 36.16], [-7.99, -3.14, 33.18], [-5.16, -4.48, 33.17], [-5.2, -4.47, 30.23], [-7.97, -3.18, 30.26], [-11.9, -4.49, 45.14], [-13.01, -7.17, 45.19], [-9.09, -5.83, 42.2], [-11.9, -4.49, 42.19], [-11.9, -4.49, 39.18], [-9.1, -5.83, 39.18], [-9.1, -5.83, 36.16], [-11.9, -4.49, 36.16], [-11.91, -4.49, 33.15], [-9.11, -5.83, 33.18], [-9.07, -5.85, 30.24], [-11.94, -4.48, 30.17], [-12.46, -13.89, 45.14], [-6.86, -0.46, 45.19], [-9.65, -15.24, 42.2], [-12.46, -13.89, 42.19], [-12.46, -13.89, 39.18], [-9.66, -15.23, 39.18], [-9.66, -15.23, 36.16], [-12.46, -13.89, 36.16], [-12.47, -13.89, 33.14], [-9.66, -15.23, 33.15], [-9.68, -15.19, 30.18], [-12.47, -13.9, 30.18], [-16.37, -15.23, 45.14], [-10.78, -1.8, 45.19], [-6.85, -0.46, 42.2], [-16.38, -15.23, 42.19], [-16.38, -15.23, 39.18], [-6.86, -0.46, 39.18], [-6.86, -0.46, 36.16], [-16.38, -15.23, 36.16], [-16.38, -15.23, 33.11], [-6.86, -0.46, 33.15], [-6.85, -0.49, 30.16], [-16.37, -15.26, 30.07], [-13.57, -0.46, 45.14], [-14.69, -3.14, 45.19], [-10.77, -1.8, 42.2], [-13.58, -0.46, 42.19], [-13.58, -0.46, 39.18], [-10.78, -1.8, 39.18], [-10.78, -1.8, 36.16], [-13.58, -0.46, 36.16], [-13.58, -0.45, 33.13], [-10.79, -1.8, 33.13], [-10.78, -1.82, 30.15], [-13.58, -0.44, 30.15], [-14.13, -9.86, 45.14], [-15.25, -12.55, 45.19], [-11.33, -11.21, 42.2], [-14.14, -9.86, 42.19], [-14.14, -9.86, 39.18], [-11.34, -11.2, 39.18], [-11.34, -11.2, 36.16], [-14.14, -9.86, 36.16], [-14.14, -9.87, 33.12], [-11.35, -11.21, 33.17], [-11.32, -11.22, 30.21], [-14.12, -9.87, 30.09], [-18.05, -11.2, 45.14], [-19.17, -13.89, 45.19], [-15.25, -12.55, 42.2], [-18.06, -11.2, 42.19], [-18.05, -11.2, 39.18], [-15.26, -12.55, 39.18], [-15.26, -12.55, 36.16], [-18.05, -11.2, 36.16], [-18.06, -11.2, 33.13], [-15.27, -12.54, 33.11], [-15.24, -12.56, 30.1], [-18.09, -11.16, 30.11], [-8.54, -12.55, 45.14], [-9.66, -15.23, 45.19], [-19.17, -13.89, 42.2], [-8.54, -12.55, 42.19], [-8.54, -12.55, 39.18], [-19.17, -13.89, 39.18], [-19.17, -13.89, 36.16], [-8.54, -12.55, 36.16], [-8.53, -12.54, 33.15], [-19.16, -13.89, 33.12], [-19.19, -13.88, 30.12], [-8.54, -12.52, 30.19], [-6.3, -7.17, 45.14], [-7.42, -9.86, 45.19], [-16.93, -8.52, 42.2], [-6.3, -7.18, 42.19], [-6.3, -7.17, 39.18], [-16.94, -8.52, 39.18], [-16.94, -8.52, 36.16], [-6.3, -7.17, 36.16], [-6.29, -7.18, 33.17], [-16.92, -8.52, 33.14], [-16.93, -8.51, 30.16], [-6.29, -7.16, 30.24], [-10.22, -8.52, 45.14], [-11.34, -11.2, 45.19], [-7.41, -9.86, 42.2], [-10.22, -8.52, 42.19], [-10.22, -8.52, 39.18], [-7.42, -9.86, 39.18], [-7.42, -9.86, 36.16], [-10.22, -8.52, 36.16], [-10.22, -8.52, 33.16], [-7.41, -9.86, 33.16], [-7.45, -9.83, 30.19], [-10.19, -8.53, 30.2]], "largest_force_eV_per_A": 0.077}, "run_times": ["structure search with the learned potential PET-MAD and D3 (336 atoms): 880 s on 16 vCPUs (AMD EPYC).", "r²SCAN+rVV10 potentials and edges of a bulk crystal in our DFT code, 2 runs (2 to 48 atoms): 4 to 17 s each on 16 vCPUs (AMD EPYC).", "HSE06 band edges of a bulk crystal in our DFT code (48 atoms): 70 s on 60 vCPUs (Intel Xeon).", "HSE06 band edges of a bulk crystal in our DFT code (2 atoms): 4 s on 16 vCPUs (AMD EPYC).", "r²SCAN+rVV10 relaxation of a slab in our DFT code (336 atoms): 1,639 s on 60 vCPUs (Intel Xeon).", "r²SCAN+rVV10 single point of a slab in our DFT code (336 atoms): 595 s on 60 vCPUs (Intel Xeon).", "r²SCAN+rVV10 relaxation of a slab in our DFT code, 2 runs (144 to 192 atoms): 75 to 170 s each on 16 vCPUs (Intel Xeon).", "r²SCAN+rVV10 single point of a slab in our DFT code, 2 runs (144 to 192 atoms): 73 to 146 s each on 16 vCPUs (Intel Xeon)."]}